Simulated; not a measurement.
{"material": "P-6m2 WN(10-10) on P2₁/c LaVO₄(011)", "family": "metals on semiconductors and insulators", "design": {"substrate": "LaVO4", "film": "WN", "fit": 1}, "method": "One abrupt interface between two stoichiometric slabs in vacuum, at 0 K, with the film strained to the substrate. Indices are on the axes of each space group's standard setting. Each crystal was relaxed beforehand in r²SCAN+rVV10 in VASP. The learned potential PET-MAD ranked its faces and endings, and with D3 chose the arrangement, and but for magnetic metals and some other magnets set the film's thinning and inner displacements and each slab's far face, which DFT holds as they are. r²SCAN+rVV10 in our DFT code (PAW, 480 eV, dipole correction) relaxed up to 6 Å on each side of the interface, and the same atoms of each slab alone, for up to three pairs of endings. The values are those of the pair with the highest work of separation less the cost of its two cuts, which is the potential's less what the bare slabs gain in DFT. Band edges are those of the unstrained bulk crystals in HSE06, plus any spin–orbit shift from r²SCAN in VASP, lined up by the atoms' potentials in each slab's middle, and followed to the interface along any field there.", "check_against_measurements": {"summary": "The barriers were compared with published measurements on 249 pairs, whatever face was measured and with a pair's two barriers related by its measured gap, and were 0.45 eV off for electrons and 0.53 for holes (root mean square), with the largest misses on wide gaps. Their differences between two substrates under one metal beat predicting none, though for electrons only narrowly without the gaps of over 5 eV, but those between two metals on one substrate didn't: they were 0.44 eV off against 0.38, though 70% of those measured at 0.2 eV or more had the right sign. The works were compared with those of 62 pairs, mostly from liquid drops on ceramics or glass and then raised by 28% (the median by which the solid metals' calculated surface energies exceed their liquids' measured surface tensions), and were 0.76 J/m² too high on average, most of all on nitrides, SiC and diamond, and their differences were worse than predicting none (1.04 against 0.54 J/m²). The dipole is unchecked. Where two metals' barriers were calculated to differ by 0.65 eV or more, the measured difference was typically a third of that, so a ranking of metals is the calculation's, and may not hold in real contacts. The 25 electron barriers that were calculated at 0.6 eV or less, with 1.5 eV or more for holes, were 0.5 eV too low on average. About a fifth of the library was added after this comparison: most of its magnets, ordered alloys and semimetals, every crystal of over 24 atoms, and those with Pr, Nd or a noble gas. Eleven electron barriers with those metals, seven of them Cr's, were then 0.77 eV off, or 0.43 without Cr on BN, which was 2.2 eV too low. Three more were stopped unfinished.", "properties": {"electron barrier": {"bar": "missed, with an error in a change of substrate of 0.63 eV, against a bar of 0.40 and 1.31 for predicting no change", "least_change_taken_as_resolved": "0.65 eV"}, "hole barrier": {"bar": "missed, with an error in a change of substrate of 0.80 eV, against a bar of 0.40 and 1.71 for predicting no change", "least_change_taken_as_resolved": "0.8 eV"}}, "failed": {"a barrier's change between two metals on one substrate": "an error of 0.44 eV, against a bar of 0.40 and 0.38 for predicting no change", "work of separation": "an error in a change of 1.04 J/m², against a bar of 0.45 and 0.54 for predicting no change"}}, "known_limit": "Against measurements of liquid metals on crystals with a gap, this method's works of separation did worse than predicting no change. They are those of ideal, clean faces, and can be many times the measured ones, above all on diamond, SiC and nitrides.", "warnings": ["Nothing tests how far the two crystals would react in time, or whether this interface could be grown. Other faces, endings or oxygen contents can give very different values."], "substrate": {"formula": "LaVO4", "space_group": "P2_1/c", "lattice_lengths_A": [6.707, 7.258, 8.361], "face": "(011)", "cells_in_the_ending": 1, "outer_planes_before_relaxing": "O, O at 0.7 Å, LaV at 1.1 Å, O₃ at 1.8 Å", "on_the_relaxed_bare_face": "each element's outermost atom lies at a depth of 0.0 Å for O, 1.1 Å for V and 1.2 Å for La", "hse06_gap_eV": 5.12, "r2scan_rvv10_gap_without_spin_orbit_coupling_eV": 3.9, "spin_orbit_coupling_included": true, "bare_ionisation_energy_eV": 8.2, "bare_electron_affinity_eV": 3.08}, "film": {"formula": "WN", "space_group": "P-6m2", "lattice_lengths_A": [2.845, 2.845, 2.888], "face": "(10-10)", "cells_in_the_ending": 1, "outer_planes_before_relaxing": "N, W at 0.8 Å, N at 2.5 Å", "on_the_relaxed_bare_face": "each element's outermost atom lies at a depth of 0.0 Å for N and 0.7 Å for W", "note": "The lattice lengths are the unstrained crystal's, and the bare levels the strained film's.", "bare_work_function_eV": 5.29}, "fit": "8 cells of WN(10-10) on 1 of LaVO₄(011), with [1-21-6] along [100], in 66.6 Å² and 176 atoms; the film is strained by +4.6% and −3.1% in the plane and −0.3% along its normal", "values": {"electron_barrier_eV": 1.48, "hole_barrier_eV": 3.64, "work_of_separation_J_per_m2": 0.67, "shortest_distance_across_A": 2.01, "interface_dipole_eV": 0.72}, "standard_errors": {}, "definitions": {"electron_barrier_eV": "The substrate's conduction edge less the Fermi level.", "hole_barrier_eV": "The Fermi level less the substrate's valence edge.", "work_of_separation_J_per_m2": "The energy to part the interface into two relaxed slabs, with the film still strained.", "shortest_distance_across_A": "The shortest distance between an atom of the substrate and one of the film.", "interface_dipole_eV": "How far joining raises the film's levels against the substrate's, from where a common vacuum level puts them."}, "search": ["the learned potential PET-MAD, with D3's dispersion, relaxed 32 placings, and has a work of separation of 0.49 J/m² for this one", "LaVO₄ ends, before relaxing and in one cell of its face, in O, O at 0.7 Å, LaV at 1.1 Å, O₃ at 1.8 Å", "WN ends, before relaxing and in one cell of its face, in N, W at 0.8 Å, N at 2.5 Å"], "other_endings": [], "bonding": "shortest distance across 2.01 Å (W–O, the film's atom first); contacts within 1.17 times their covalent radii and 0.7 Å of both atoms' shortest: W–O 1.5 per nm² at 2.01 Å, N–La 1.5 per nm² at 2.68 Å", "structure": {"cell_A": [[6.707, 0.0, 0.0], [-1.813, 9.931, 0.0], [0.0, 0.0, 46.08]], "symbols": "O O La V O O O O O O La V V La O O O O O O V La O O O O La V O O O O O O La V V La O O O O O O V La O O O O La V O O O O O O La V V La O O O O O O V La O O O O La V O O O O O O La V V La O O O O O O V La O O W N W N W N W N W N W N W N W N W N W N W N W N W N W N W N W N W N W N W N W N W N W N W N W N W N W N W N W N W N W N W N W N W N W N W N W N W N W N W N W N", "substrate_atoms": 96, "positions_from_the_learned_potential_A": [[0.64, 1.72, 6.7], [2.99, 0.13, 7.44], [5.26, 1.49, 7.92], [1.87, 1.36, 7.81], [-1.02, 7.63, 8.3], [2.96, 2.65, 8.25], [5.48, 3.84, 8.59], [3.33, 9.19, 8.73], [0.9, 0.81, 9.12], [1.02, 5.6, 9.1], [1.1, 8.12, 9.29], [4.45, 8.04, 9.35], [-0.14, 4.51, 9.72], [3.18, 4.39, 9.96], [3.33, 6.78, 9.7], [5.24, 1.68, 10.29], [0.91, 3.37, 10.43], [-1.47, 8.53, 10.8], [3.05, 0.03, 10.97], [5.47, 5.19, 10.86], [4.16, 1.21, 11.5], [0.79, 1.09, 11.51], [0.9, 7.2, 11.58], [3.2, 2.58, 11.87], [2.92, 5.33, 12.3], [5.28, 0.72, 12.68], [5.34, 6.8, 12.71], [1.95, 6.65, 12.79], [0.66, 2.81, 13.31], [3.11, 7.8, 13.34], [-1.0, 9.21, 13.45], [5.11, 4.58, 13.79], [0.87, 6.11, 13.99], [2.85, 1.0, 14.15], [2.89, 3.5, 14.26], [-0.5, 3.43, 14.42], [-0.04, 9.77, 14.76], [3.27, 9.7, 14.92], [5.13, 2.28, 15.04], [5.29, 7.09, 15.2], [1.05, 8.62, 15.39], [0.45, 3.99, 15.74], [3.06, 5.4, 15.85], [0.61, 0.47, 15.87], [4.22, 6.55, 16.4], [0.83, 6.4, 16.47], [2.66, 2.57, 16.55], [3.26, 7.9, 16.86], [4.71, 0.67, 17.28], [5.31, 6.0, 17.59], [0.44, 2.18, 17.67], [3.76, 2.02, 17.74], [0.66, 8.11, 18.27], [4.92, 3.17, 18.29], [0.82, 4.59, 18.4], [-1.6, 9.89, 18.75], [2.68, 1.49, 18.94], [2.85, 6.3, 19.1], [2.89, 8.8, 19.22], [-0.5, 8.74, 19.38], [1.77, 5.14, 19.72], [5.09, 5.08, 19.88], [5.13, 7.58, 19.99], [0.4, 2.46, 20.15], [2.86, 4.0, 20.35], [0.45, 9.29, 20.69], [4.87, 0.78, 20.8], [0.61, 5.77, 20.83], [6.02, 1.93, 21.34], [2.62, 1.77, 21.43], [2.7, 7.87, 21.47], [5.04, 3.25, 21.83], [4.78, 6.0, 22.28], [0.35, 1.38, 22.56], [0.49, 7.49, 22.61], [3.82, 7.38, 22.66], [2.49, 3.38, 23.28], [4.93, 8.56, 23.2], [2.72, 0.03, 23.36], [0.35, 5.2, 23.68], [2.74, 6.91, 23.86], [4.59, 1.8, 24.48], [4.78, 4.17, 24.14], [1.39, 4.07, 24.41], [3.46, 0.54, 24.83], [0.07, 0.52, 24.85], [0.21, 3.0, 25.05], [0.36, 7.69, 25.03], [2.75, 9.33, 25.48], [2.49, 4.74, 25.54], [5.08, 5.92, 25.88], [2.19, 0.94, 25.85], [-0.61, 7.23, 26.32], [2.81, 7.07, 26.29], [4.98, 8.46, 26.57], [0.74, 7.02, 27.48], [2.35, 3.37, 39.38], [4.34, 3.99, 38.68], [2.97, 4.61, 37.03], [4.95, 5.23, 36.18], [2.35, 3.37, 34.57], [4.33, 3.99, 33.74], [2.94, 4.63, 32.11], [4.95, 5.24, 31.33], [2.36, 3.36, 29.68], [4.35, 3.98, 29.0], [3.58, 5.85, 39.38], [-1.15, 6.47, 38.68], [4.2, 7.09, 37.03], [-0.53, 7.71, 36.18], [3.57, 5.86, 34.57], [-1.15, 6.48, 33.74], [4.18, 7.11, 32.1], [-0.47, 7.7, 31.28], [3.56, 5.85, 29.71], [5.44, 6.48, 28.97], [-0.39, 4.61, 39.38], [1.6, 5.23, 38.68], [0.23, 5.85, 37.03], [2.21, 6.47, 36.18], [-0.39, 4.62, 34.57], [1.59, 5.23, 33.74], [0.21, 5.85, 32.08], [2.17, 6.49, 31.3], [-0.4, 4.61, 29.67], [1.67, 5.16, 28.98], [2.06, 9.58, 39.38], [5.86, 0.27, 38.68], [4.49, 0.89, 37.03], [-0.24, 1.51, 36.18], [2.06, 9.58, 34.57], [5.85, 0.27, 33.74], [4.48, 0.89, 32.1], [-0.25, 1.51, 31.33], [2.03, 9.6, 29.68], [5.82, 0.29, 28.98], [4.8, 8.34, 39.38], [0.08, 8.96, 38.68], [-1.29, 9.58, 37.03], [2.5, 0.27, 36.18], [4.8, 8.34, 34.57], [0.07, 8.96, 33.74], [-1.3, 9.56, 32.09], [2.51, 0.27, 31.34], [4.78, 8.36, 29.68], [0.02, 9.04, 29.0], [0.83, 7.09, 39.38], [2.82, 7.72, 38.68], [1.45, 8.33, 37.03], [3.43, 8.96, 36.18], [0.83, 7.1, 34.57], [2.81, 7.72, 33.74], [1.45, 8.35, 32.1], [3.41, 8.96, 31.32], [0.8, 7.09, 29.46], [2.86, 7.72, 28.94], [5.09, 2.13, 39.38], [0.37, 2.75, 38.68], [5.71, 3.37, 37.03], [0.98, 3.99, 36.18], [5.09, 2.13, 34.57], [0.37, 2.75, 33.74], [5.69, 3.38, 32.1], [0.97, 4.0, 31.32], [5.08, 2.13, 29.68], [0.34, 2.76, 29.0], [1.13, 0.89, 39.38], [3.11, 1.51, 38.68], [1.75, 2.13, 37.03], [3.73, 2.75, 36.18], [1.13, 0.89, 34.57], [3.11, 1.51, 33.74], [1.73, 2.13, 32.1], [3.71, 2.76, 31.34], [1.1, 0.91, 29.68], [3.13, 1.51, 29.0]], "relaxed_positions_A": [[0.64, 1.72, 6.7], [2.99, 0.13, 7.44], [5.26, 1.49, 7.92], [1.87, 1.36, 7.81], [-1.02, 7.63, 8.3], [2.96, 2.65, 8.25], [5.48, 3.84, 8.59], [3.33, 9.19, 8.73], [0.9, 0.81, 9.12], [1.02, 5.6, 9.1], [1.1, 8.12, 9.29], [4.45, 8.04, 9.35], [-0.14, 4.51, 9.72], [3.18, 4.39, 9.96], [3.33, 6.78, 9.7], [5.24, 1.68, 10.29], [0.91, 3.37, 10.43], [-1.47, 8.53, 10.8], [3.05, 0.03, 10.97], [5.47, 5.19, 10.86], [4.16, 1.21, 11.5], [0.79, 1.09, 11.51], [0.9, 7.2, 11.58], [3.2, 2.58, 11.87], [2.92, 5.33, 12.3], [5.28, 0.72, 12.68], [5.34, 6.8, 12.71], [1.95, 6.65, 12.79], [0.66, 2.81, 13.31], [3.11, 7.8, 13.34], [-1.0, 9.21, 13.45], [5.11, 4.58, 13.79], [0.87, 6.11, 13.99], [2.85, 1.0, 14.15], [2.89, 3.5, 14.26], [-0.5, 3.43, 14.42], [-0.04, 9.77, 14.76], [3.27, 9.7, 14.92], [5.13, 2.28, 15.04], [5.29, 7.09, 15.2], [1.05, 8.62, 15.39], [0.45, 3.99, 15.74], [3.06, 5.4, 15.85], [0.61, 0.47, 15.87], [4.22, 6.55, 16.4], [0.83, 6.4, 16.47], [2.66, 2.57, 16.55], [3.26, 7.9, 16.86], [4.71, 0.67, 17.28], [5.31, 6.0, 17.59], [0.44, 2.18, 17.67], [3.76, 2.02, 17.74], [0.66, 8.11, 18.27], [4.92, 3.17, 18.29], [0.82, 4.59, 18.4], [-1.6, 9.89, 18.75], [2.68, 1.49, 18.94], [2.85, 6.3, 19.1], [2.89, 8.8, 19.22], [-0.5, 8.74, 19.38], [1.77, 5.14, 19.72], [5.09, 5.08, 19.88], [5.13, 7.58, 19.99], [0.4, 2.46, 20.15], [2.86, 4.0, 20.35], [0.45, 9.29, 20.69], [4.87, 0.78, 20.8], [0.61, 5.77, 20.83], [6.02, 1.93, 21.34], [2.63, 1.77, 21.45], [2.69, 7.86, 21.47], [5.05, 3.24, 21.85], [4.78, 5.99, 22.26], [0.35, 1.37, 22.56], [0.5, 7.49, 22.63], [3.82, 7.37, 22.65], [2.49, 3.38, 23.28], [4.94, 8.54, 23.2], [2.74, 0.02, 23.36], [0.35, 5.22, 23.7], [2.76, 6.9, 23.86], [4.58, 1.8, 24.48], [4.78, 4.18, 24.16], [1.39, 4.07, 24.43], [3.48, 0.52, 24.83], [0.09, 0.51, 24.87], [0.22, 2.99, 25.05], [0.38, 7.7, 25.05], [2.78, 9.31, 25.44], [2.49, 4.74, 25.56], [5.09, 5.93, 25.87], [2.21, 0.9, 25.86], [-0.6, 7.23, 26.33], [2.83, 7.07, 26.3], [5.0, 8.47, 26.59], [0.75, 6.99, 27.48], [2.35, 3.38, 39.35], [4.34, 4.0, 38.65], [2.97, 4.62, 37.0], [4.95, 5.24, 36.15], [2.35, 3.38, 34.54], [4.33, 4.0, 33.71], [2.98, 4.65, 32.09], [4.97, 5.26, 31.33], [2.38, 3.36, 29.65], [4.34, 4.0, 28.94], [3.57, 5.86, 39.35], [-1.15, 6.48, 38.65], [4.19, 7.1, 37.0], [-0.54, 7.72, 36.15], [3.57, 5.87, 34.54], [-1.15, 6.48, 33.71], [4.16, 7.13, 32.04], [-0.37, 7.67, 31.23], [3.57, 5.85, 29.69], [5.44, 6.49, 28.93], [-0.39, 4.62, 39.35], [1.6, 5.24, 38.65], [0.23, 5.86, 37.0], [2.21, 6.48, 36.15], [-0.39, 4.62, 34.54], [1.59, 5.24, 33.71], [0.22, 5.82, 32.02], [2.14, 6.51, 31.27], [-0.39, 4.62, 29.65], [1.72, 5.16, 28.96], [2.06, 9.59, 39.35], [5.86, 0.27, 38.65], [4.49, 0.89, 37.0], [-0.24, 1.52, 36.15], [2.06, 9.59, 34.54], [5.85, 0.28, 33.71], [4.54, 0.9, 32.09], [-0.24, 1.5, 31.31], [2.04, 9.61, 29.64], [5.83, 0.3, 28.93], [4.8, 8.34, 39.35], [0.08, 8.96, 38.65], [-1.29, 9.58, 37.0], [2.5, 0.27, 36.15], [4.8, 8.35, 34.54], [0.07, 8.97, 33.71], [-1.21, 9.54, 32.0], [2.62, 0.24, 31.33], [4.8, 8.37, 29.67], [0.05, 9.03, 28.97], [0.83, 7.1, 39.35], [2.82, 7.72, 38.65], [1.45, 8.34, 37.0], [3.43, 8.96, 36.15], [0.83, 7.11, 34.54], [2.81, 7.73, 33.71], [1.46, 8.34, 32.09], [3.32, 8.99, 31.3], [0.83, 7.1, 29.48], [2.85, 7.73, 28.9], [5.09, 2.14, 39.35], [0.37, 2.76, 38.65], [5.71, 3.38, 37.0], [0.98, 4.0, 36.15], [5.09, 2.14, 34.54], [0.37, 2.76, 33.71], [5.73, 3.39, 32.03], [1.11, 3.93, 31.32], [5.1, 2.16, 29.65], [0.35, 2.77, 28.93], [1.13, 0.9, 39.35], [3.11, 1.52, 38.65], [1.75, 2.14, 37.0], [3.72, 2.76, 36.15], [1.13, 0.9, 34.54], [3.11, 1.52, 33.71], [1.76, 2.08, 32.09], [3.68, 2.79, 31.32], [1.09, 0.9, 29.65], [3.15, 1.52, 28.94]], "largest_force_eV_per_A": 0.076}, "run_times": ["structure search with the learned potential PET-MAD and D3 (176 atoms): 265 s on 16 vCPUs (Intel Xeon).", "r²SCAN+rVV10 potentials and edges of a bulk crystal in our DFT code (24 atoms): 20 s on 16 vCPUs (AMD EPYC).", "HSE06 band edges of a bulk crystal in our DFT code (24 atoms): 9 s on 60 vCPUs (AMD EPYC).", "r²SCAN+rVV10 relaxation of a slab in our DFT code, 3 runs (80 to 176 atoms): 126 to 2,526 s each on 16 vCPUs (Intel Xeon).", "r²SCAN+rVV10 single point of a slab in our DFT code (176 atoms): 561 s on 60 vCPUs (Intel Xeon).", "r²SCAN+rVV10 single point of a slab in our DFT code, 2 runs (80 to 96 atoms): 123 to 191 s each on 16 vCPUs (Intel Xeon)."]}